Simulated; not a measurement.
{"series": "Substitutional Ge at the 1/2⟨111⟩ 71° mixed dislocation in bcc elements", "what_changes": "the host", "about": "These values are gathered from the members' own records, and the series may have further members that aren't given here. A pair of members is compared in the methods that have both. The methods disagree on it if two put it in opposite orders, each by more than any stated margin, and it's otherwise too close to tell if one is within that margin. Signs are counted likewise. A percentage is null where the mean size is within the margin. Agreement between methods doesn't show that they're right.", "quantities": [{"quantity": "the binding energy at the best place found, in eV (positive for attraction)", "methods_and_checks": ["Plane-wave PAW DFT, on periodic arrays of dislocations 1 to 4 nm apart. PBEsol relaxed the structures, or RPBE those of Fe, Co and Ni, and the other methods are single points. This kind of calculation narrowly missed its check against measurements. r²SCAN gave 9 of 13 bindings within a factor of 1.5 (median error 18%), while H in Al, N in Fe, O in Ta and Ag in Al were 36 to 70% too weak. Differences between like cases had 13 of 16 signs right, but a median error of 53%, where 50% was allowed. That covers only the hosts Al, Fe, Ni, Cu, Ag, Ta and W."], "members": [{"member": "Nb", "PBEsol": 0.57, "r²SCAN": 0.62, "RPBE": 0.59}, {"member": "Mo", "PBEsol": 0.86, "r²SCAN": 0.92, "RPBE": 0.83}, {"member": "Ta", "PBEsol": 0.91, "r²SCAN": 0.97, "RPBE": 0.91}, {"member": "W", "PBEsol": 1.19, "r²SCAN": 1.29, "RPBE": 1.14}], "agreement": {"margin": 0.03, "all methods": {"on_each_member's_sign": {"agree": 4, "disagree": 0}, "on_each_pair's_order": {"agree": 6, "disagree": 0}}, "r²SCAN against PBEsol": {"on_each_member's_sign": {"agree": 4, "disagree": 0}, "on_each_pair's_order": {"agree": 6, "disagree": 0}, "mean_difference": 0.0675, "mean_absolute_difference_as_percent_of_the_mean_size": 7.6, "mean_absolute_difference_in_changes_between_members_as_percent_of_their_mean_size": 7.9}, "RPBE against PBEsol": {"on_each_member's_sign": {"agree": 4, "disagree": 0}, "on_each_pair's_order": {"agree": 6, "disagree": 0}, "mean_difference": -0.015, "mean_absolute_difference_as_percent_of_the_mean_size": 2.8, "mean_absolute_difference_in_changes_between_members_as_percent_of_their_mean_size": 12.6}}}]}